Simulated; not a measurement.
{"formula": "Ba3In2(AsO4)4", "space_group": "P2_1/c", "property": "effective masses", "method": {"name": "r²SCAN without spin–orbit coupling or phonons, as the bare bands' conductivity masses, averaged over each edge's carriers at 300 K", "program": "The DFT code and BoltzTraP2 26.3.1", "known_error": "We have no test on bands as narrow as its holes', whose masses depend strongly on the functional, and whose real carriers often hop as small polarons, while in our tests the electrons' masses of 12 semiconductors were 8% off HSE06's."}, "notes": ["A carrier's mass is the harmonic mean over directions.", "The distance to the next band is the least at one k-point, among the states within 0.1 eV of the edge.", "The remaining notes are on the crystal's structure and ground state.", "The gap in r²SCAN is typically 20 to 30% too narrow, by our tests."], "structure": {"cell": {"a": 8.748, "b": 9.986, "c": 9.39, "beta": 113.65}, "sites": [["Ba", "2a", 0, 0, 0], ["Ba", "4e", 0.267, 0.1885, 0.4246], ["In", "4e", 0.2613, 0.6259, 0.2628], ["As", "4e", 0.0541, 0.6294, 0.8704], ["As", "4e", 0.4166, 0.593, 0.6758], ["O", "4e", 0.0281, 0.5191, 0.2182], ["O", "4e", 0.0862, 0.2266, 0.5998], ["O", "4e", 0.0942, 0.7039, 0.7259], ["O", "4e", 0.2238, 0.5793, 0.0272], ["O", "4e", 0.2767, 0.638, 0.4972], ["O", "4e", 0.3339, 0.0381, 0.2298], ["O", "4e", 0.3955, 0.0607, 0.83], ["O", "4e", 0.4533, 0.7257, 0.8001]], "relaxed_in": "r²SCAN", "starting_structure": "a guess, made by putting other elements into another crystal's structure, and relaxing or resizing it with learned potentials"}, "values": {"electron_mass_mₑ": 0.43, "electron_masses_by_direction_mₑ": {"along b": 0.41, "at 19° from the normal to the ab plane": 0.42, "at 19° from a": 0.47}, "electron_density_of_states_mass_mₑ": 0.42, "effective_density_of_conduction_states_at_300_K_per_cm3": 6.9e+18, "conduction_bottom_at": "Γ", "distance_to_the_next_conduction_band_eV": 1.56, "hole_mass_mₑ": 7.4, "hole_masses_by_direction_mₑ": {"along b": 3.8, "at 5° from a": 9.9, "at 5° from the normal to the ab plane": 27}, "hole_density_of_states_mass_mₑ": 7.1, "effective_density_of_valence_states_at_300_K_per_cm3": 4.8e+20, "valence_top_at": "Γ", "distance_to_the_next_valence_band_eV": 0.0}, "ground_state": {"method": "r²SCAN", "program": "dft", "energy_above_hull_meV_per_atom": 0, "magnetic_order": "none"}, "run_times": {"this_property": ["r²SCAN single point with band energies, 6 runs (50 atoms, 16 k-points): from 25 s (bands at 26 k-points) to 3.1 min (bands at 320 k-points) on 16 vCPUs (AMD EPYC), summing to 10 min.", "BoltzTraP2, band interpolation and Boltzmann transport (50 atoms, 17 bands, 400 irreducible k-points): 18 s on 4 vCPUs (AMD EPYC).", "Together these used 2.8 vCPU-hours."]}}